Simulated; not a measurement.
{"material": "P6/mmm YB₂(11-20) on P3₁21 Se(10-10)", "family": "metals on semiconductors and insulators", "design": {"substrate": "Se", "film": "YB2", "fit": 1}, "method": "One abrupt interface between two stoichiometric slabs in vacuum, at 0 K, with the film strained to the substrate. Indices are on the axes of each space group's standard setting. Each crystal was relaxed beforehand in r²SCAN+rVV10 in VASP. The learned potential PET-MAD ranked its faces and endings, and with D3 chose the arrangement, and but for magnetic metals and some other magnets set the film's thinning and inner displacements and each slab's far face, which DFT holds as they are. r²SCAN+rVV10 in our DFT code (PAW, 480 eV, dipole correction) relaxed up to 6 Å on each side of the interface, and the same atoms of each slab alone, for up to three pairs of endings. The values are those of the pair with the highest work of separation less the cost of its two cuts, which is the potential's less what the bare slabs gain in DFT. Band edges are those of the unstrained bulk crystals in HSE06, plus any spin–orbit shift from r²SCAN in VASP, lined up by the atoms' potentials in each slab's middle, and followed to the interface along any field there.", "check_against_measurements": {"summary": "The barriers were compared with published measurements on 249 pairs, whatever face was measured and with a pair's two barriers related by its measured gap, and were 0.45 eV off for electrons and 0.53 for holes (root mean square), with the largest misses on wide gaps. Their differences between two substrates under one metal beat predicting none, though for electrons only narrowly without the gaps of over 5 eV, but those between two metals on one substrate didn't: they were 0.44 eV off against 0.38, though 70% of those measured at 0.2 eV or more had the right sign. The works were compared with those of 62 pairs, mostly from liquid drops on ceramics or glass and then raised by 28% (the median by which the solid metals' calculated surface energies exceed their liquids' measured surface tensions), and were 0.76 J/m² too high on average, most of all on nitrides, SiC and diamond, and their differences were worse than predicting none (1.04 against 0.54 J/m²). The dipole is unchecked. Where two metals' barriers were calculated to differ by 0.65 eV or more, the measured difference was typically a third of that, so a ranking of metals is the calculation's, and may not hold in real contacts. The 25 electron barriers that were calculated at 0.6 eV or less, with 1.5 eV or more for holes, were 0.5 eV too low on average. About a fifth of the library was added after this comparison: most of its magnets, ordered alloys and semimetals, every crystal of over 24 atoms, and those with Pr, Nd or a noble gas. Eleven electron barriers with those metals, seven of them Cr's, were then 0.77 eV off, or 0.43 without Cr on BN, which was 2.2 eV too low. Three more were stopped unfinished.", "properties": {"electron barrier": {"bar": "missed, with an error in a change of substrate of 0.63 eV, against a bar of 0.40 and 1.31 for predicting no change", "least_change_taken_as_resolved": "0.65 eV"}, "hole barrier": {"bar": "missed, with an error in a change of substrate of 0.80 eV, against a bar of 0.40 and 1.71 for predicting no change", "least_change_taken_as_resolved": "0.8 eV"}}, "failed": {"a barrier's change between two metals on one substrate": "an error of 0.44 eV, against a bar of 0.40 and 0.38 for predicting no change", "work of separation": "an error in a change of 1.04 J/m², against a bar of 0.45 and 0.54 for predicting no change"}}, "known_limit": "Against measurements of liquid metals on crystals with a gap, this method's works of separation did worse than predicting no change. They are those of ideal, clean faces, and can be many times the measured ones, above all on diamond, SiC and nitrides.", "warnings": ["Nothing tests how far the two crystals would react in time, or whether this interface could be grown. Other faces, endings or oxygen contents can give very different values."], "caution": "Some of these results are doubtful; see the notes after them.", "substrate": {"formula": "Se", "space_group": "P3_121", "lattice_lengths_A": [4.312, 4.312, 5.031], "face": "(10-10)", "cells_in_the_ending": 1, "outer_planes_before_relaxing": "Se, Se at 0.9 Å, Se at 1.7 Å", "hse06_gap_eV": 1.57, "r2scan_rvv10_gap_without_spin_orbit_coupling_eV": 1.09, "spin_orbit_coupling_included": true, "bare_ionisation_energy_eV": 5.42, "bare_electron_affinity_eV": 3.85}, "film": {"formula": "YB2", "space_group": "P6/mmm", "lattice_lengths_A": [3.296, 3.296, 3.86], "face": "(11-20)", "cells_in_the_ending": 1, "outer_planes_before_relaxing": "YB₂, YB₂ at 1.6 Å", "on_the_relaxed_bare_face": "each element's outermost atom lies at a depth of 0.0 Å for Y and 0.4 Å for B", "note": "The lattice lengths are the unstrained crystal's, and the bare levels the strained film's.", "bare_work_function_eV": 3.0}, "fit": "4 cells of YB₂(11-20) on 4 of Se(10-10), with [1-101] along [1-21-3], in 86.8 Å² and 156 atoms; the film is strained by +2.7% and −4.1% in the plane and +0.2% along its normal", "values": {"electron_barrier_eV": 0.89, "hole_barrier_eV": 0.69, "work_of_separation_J_per_m2": 2.64, "shortest_distance_across_A": 2.04, "interface_dipole_eV": -1.73}, "standard_errors": {}, "definitions": {"electron_barrier_eV": "The substrate's conduction edge less the Fermi level.", "hole_barrier_eV": "The Fermi level less the substrate's valence edge.", "work_of_separation_J_per_m2": "The energy to part the interface into two relaxed slabs, with the film still strained.", "shortest_distance_across_A": "The shortest distance between an atom of the substrate and one of the film.", "interface_dipole_eV": "How far joining raises the film's levels against the substrate's, from where a common vacuum level puts them."}, "search": ["the learned potential PET-MAD, with D3's dispersion, relaxed 32 placings, and has a work of separation of 2.82 J/m² for this one", "Se ends, before relaxing and in one cell of its face, in Se, Se at 0.9 Å, Se at 1.7 Å", "YB₂ ends, before relaxing and in one cell of its face, in YB₂, YB₂ at 1.6 Å"], "other_endings": [], "bonding": "shortest distance across 2.04 Å (B–Se, the film's atom first); contacts within 1.17 times their covalent radii and 0.7 Å of both atoms' shortest: B–Se 9.2 per nm² at 2.04–2.12 Å, Y–Se 6.9 per nm² at 2.68–3.10 Å", "structure": {"cell_A": [[4.312, 5.031, 0.0], [-8.624, 10.062, 0.0], [0.0, 0.0, 48.0]], "symbols": "Se Se Se Se Se Se Se Se Se Se Se Se Se Se Se Se Se Se Se Se Se Se Se Se Se Se Se Se Se Se Se Se Se Se Se Se Se Se Se Se Se Se Se Se Se Se Se Se Se Se Se Se Se Se Se Se Se Se Se Se Se Se Se Se Se Se Se Se Se Se Se Se Y B B Y B B Y B B Y B B Y B B Y B B Y B B Y B B Y B B Y B B Y B B Y B B Y B B Y B B Y B B Y B B Y B B Y B B Y B B Y B B Y B B Y B B Y B B Y B B Y B B Y B B Y B B Y B B", "substrate_atoms": 72, "positions_from_the_learned_potential_A": [[-1.71, 4.93, 7.23], [-3.13, 6.63, 8.01], [-1.69, 8.29, 8.92], [-3.86, 5.02, 11.11], [-0.98, 6.71, 11.95], [-3.82, 8.39, 12.8], [-1.66, 5.03, 14.83], [-3.14, 6.71, 15.68], [-1.66, 8.39, 16.54], [-3.82, 5.03, 18.57], [-0.98, 6.71, 19.42], [-3.82, 8.39, 20.27], [-1.66, 5.03, 22.3], [-3.16, 6.69, 23.21], [-1.79, 8.42, 24.02], [-2.04, 6.4, 27.38], [0.05, 7.35, 26.86], [-2.64, 9.54, 28.92], [-1.71, 9.96, 7.23], [-3.13, 11.66, 8.01], [-6.0, 8.29, 8.92], [-3.86, 10.05, 11.11], [-5.29, 6.71, 11.95], [-3.82, 13.42, 12.8], [-1.66, 10.06, 14.83], [-3.14, 11.74, 15.68], [-5.98, 8.39, 16.54], [-3.82, 10.06, 18.57], [-5.29, 6.71, 19.42], [-3.82, 13.42, 20.27], [-1.66, 10.06, 22.3], [-3.14, 11.72, 23.15], [-6.09, 8.41, 24.02], [-5.31, 11.18, 25.89], [-5.25, 8.72, 28.9], [-3.5, 13.26, 28.94], [-6.02, 9.96, 7.23], [1.18, 1.6, 8.01], [2.62, 3.26, 8.92], [-8.17, 10.05, 11.11], [-5.29, 11.74, 11.95], [0.49, 3.35, 12.8], [-5.98, 10.06, 14.83], [1.17, 1.68, 15.68], [2.65, 3.35, 16.54], [-8.13, 10.06, 18.57], [-5.29, 11.74, 19.42], [0.49, 3.35, 20.27], [-5.98, 10.06, 22.3], [1.22, 1.65, 23.16], [-5.79, 12.98, 24.34], [-7.37, 11.17, 26.97], [-6.18, 12.35, 28.82], [0.19, 4.93, 29.51], [2.6, 4.93, 7.23], [1.18, 6.63, 8.01], [-1.69, 3.26, 8.92], [0.46, 5.02, 11.11], [-0.98, 1.68, 11.95], [0.49, 8.39, 12.8], [2.65, 5.03, 14.83], [1.17, 6.71, 15.68], [-1.66, 3.35, 16.54], [0.49, 5.03, 18.57], [-0.98, 1.68, 19.42], [0.49, 8.39, 20.27], [2.65, 5.03, 22.3], [1.42, 6.66, 23.34], [-1.41, 3.5, 24.05], [1.23, 5.76, 25.67], [-0.82, 1.75, 28.91], [-4.05, 4.86, 28.9], [-3.34, 7.17, 40.77], [-5.77, 8.63, 40.31], [-3.06, 13.25, 40.32], [-1.72, 11.57, 38.88], [-4.09, 13.03, 38.93], [-4.74, 8.86, 38.93], [-3.34, 7.17, 37.29], [-5.69, 8.63, 37.23], [-3.15, 13.25, 37.23], [-1.73, 11.57, 35.61], [-4.07, 13.03, 35.61], [-4.77, 8.85, 35.61], [-3.33, 7.17, 33.92], [-5.67, 8.63, 33.97], [-3.16, 13.25, 33.97], [-1.68, 11.58, 32.34], [-4.08, 13.02, 32.28], [-4.73, 8.89, 32.3], [-4.42, 10.98, 30.46], [-5.7, 8.64, 30.92], [-3.05, 13.26, 30.91], [-4.42, 10.94, 40.77], [1.77, 2.34, 40.31], [0.17, 1.93, 40.32], [-7.11, 10.31, 38.88], [-0.86, 1.71, 38.93], [-5.82, 12.63, 38.93], [-4.42, 10.94, 37.29], [1.86, 2.34, 37.23], [0.08, 1.93, 37.23], [-7.12, 10.31, 35.61], [-0.83, 1.71, 35.61], [-5.85, 12.62, 35.61], [-4.42, 10.95, 33.95], [1.85, 2.33, 33.95], [0.08, 1.93, 33.96], [-7.13, 10.3, 32.35], [-0.84, 1.69, 32.3], [-5.85, 12.61, 32.24], [3.02, 4.63, 30.42], [1.75, 2.24, 30.79], [0.09, 1.86, 30.83], [3.13, 4.65, 40.77], [0.69, 6.12, 40.31], [-0.91, 5.71, 40.32], [0.43, 4.02, 38.88], [-1.94, 5.48, 38.93], [1.73, 6.34, 38.93], [3.13, 4.65, 37.29], [0.78, 6.11, 37.23], [-0.99, 5.71, 37.23], [0.43, 4.02, 35.61], [-1.91, 5.49, 35.61], [1.7, 6.34, 35.61], [3.12, 4.64, 33.94], [0.79, 6.11, 33.99], [-1.0, 5.7, 33.99], [0.43, 4.01, 32.3], [-1.94, 5.45, 32.31], [1.73, 6.35, 32.33], [-2.26, 3.47, 30.42], [0.67, 6.21, 31.03], [-0.92, 5.8, 31.0], [-2.26, 3.4, 40.77], [-0.38, 9.89, 40.31], [-1.99, 9.48, 40.32], [-0.65, 7.8, 38.88], [-3.02, 9.25, 38.93], [-3.66, 5.08, 38.93], [-2.26, 3.4, 37.29], [-0.3, 9.89, 37.23], [-2.07, 9.48, 37.23], [-0.65, 7.8, 35.61], [-2.99, 9.26, 35.61], [-3.69, 5.08, 35.61], [-2.26, 3.39, 33.95], [-0.29, 9.9, 33.97], [-2.08, 9.49, 33.97], [-0.66, 7.81, 32.38], [-3.0, 9.28, 32.3], [-3.68, 5.08, 32.29], [-3.17, 7.11, 30.17], [-0.36, 9.88, 30.87], [-2.02, 9.52, 30.89]], "relaxed_positions_A": [[-1.71, 4.93, 7.23], [-3.13, 6.63, 8.01], [-1.69, 8.29, 8.92], [-3.86, 5.02, 11.11], [-0.98, 6.71, 11.95], [-3.82, 8.39, 12.8], [-1.66, 5.03, 14.83], [-3.14, 6.71, 15.68], [-1.66, 8.39, 16.54], [-3.82, 5.03, 18.57], [-0.98, 6.71, 19.42], [-3.82, 8.39, 20.27], [-1.66, 5.03, 22.3], [-3.14, 6.71, 23.21], [-1.74, 8.41, 24.02], [-1.98, 6.48, 27.48], [0.1, 7.43, 26.91], [-2.65, 9.64, 28.95], [-1.71, 9.96, 7.23], [-3.13, 11.66, 8.01], [-6.0, 8.29, 8.92], [-3.86, 10.05, 11.11], [-5.29, 6.71, 11.95], [-3.82, 13.42, 12.8], [-1.66, 10.06, 14.83], [-3.14, 11.74, 15.68], [-5.98, 8.39, 16.54], [-3.82, 10.06, 18.57], [-5.29, 6.71, 19.42], [-3.82, 13.42, 20.27], [-1.66, 10.06, 22.3], [-3.23, 11.69, 23.07], [-6.16, 8.34, 24.05], [-5.35, 11.16, 25.99], [-5.36, 8.73, 28.9], [-3.57, 13.26, 28.9], [-6.02, 9.96, 7.23], [1.18, 1.6, 8.01], [2.62, 3.26, 8.92], [-8.17, 10.05, 11.11], [-5.29, 11.74, 11.95], [0.49, 3.35, 12.8], [-5.98, 10.06, 14.83], [1.17, 1.68, 15.68], [2.65, 3.35, 16.54], [-8.13, 10.06, 18.57], [-5.29, 11.74, 19.42], [0.49, 3.35, 20.27], [-5.98, 10.06, 22.3], [1.23, 1.65, 23.11], [-5.87, 13.08, 24.33], [-7.23, 9.94, 26.06], [-6.31, 12.45, 28.96], [0.2, 4.96, 29.58], [2.6, 4.93, 7.23], [1.18, 6.63, 8.01], [-1.69, 3.26, 8.92], [0.46, 5.02, 11.11], [-0.98, 1.68, 11.95], [0.49, 8.39, 12.8], [2.65, 5.03, 14.83], [1.17, 6.71, 15.68], [-1.66, 3.35, 16.54], [0.49, 5.03, 18.57], [-0.98, 1.68, 19.42], [0.49, 8.39, 20.27], [2.65, 5.03, 22.3], [1.31, 6.66, 23.2], [-1.54, 3.44, 24.02], [1.14, 5.82, 25.68], [-0.71, 1.78, 28.93], [-4.04, 4.92, 28.96], [-3.38, 7.23, 40.81], [-5.81, 8.7, 40.35], [-3.1, 13.32, 40.35], [-1.76, 11.63, 38.92], [-4.13, 13.09, 38.97], [-4.78, 8.92, 38.97], [-3.38, 7.23, 37.32], [-5.73, 8.69, 37.26], [-3.19, 13.32, 37.26], [-1.76, 11.63, 35.64], [-4.11, 13.1, 35.64], [-4.81, 8.91, 35.64], [-3.37, 7.23, 33.95], [-5.72, 8.69, 34.0], [-3.2, 13.29, 34.0], [-1.74, 11.64, 32.38], [-4.14, 13.08, 32.33], [-4.79, 8.93, 32.33], [-4.48, 11.0, 30.46], [-5.79, 8.7, 30.93], [-3.14, 13.33, 30.93], [-4.45, 11.01, 40.81], [1.73, 2.41, 40.35], [0.13, 2.0, 40.35], [-7.15, 10.38, 38.92], [-0.9, 1.77, 38.97], [-5.86, 12.69, 38.97], [-4.46, 11.01, 37.32], [1.82, 2.4, 37.26], [0.04, 2.0, 37.26], [-7.15, 10.38, 35.64], [-0.87, 1.78, 35.64], [-5.89, 12.69, 35.64], [-4.46, 11.0, 33.97], [1.82, 2.41, 34.01], [0.04, 1.99, 34.01], [-7.17, 10.36, 32.43], [-0.87, 1.75, 32.35], [-5.9, 12.67, 32.33], [3.03, 4.66, 30.43], [1.74, 2.32, 30.92], [0.07, 1.91, 30.9], [3.09, 4.72, 40.81], [0.65, 6.18, 40.35], [-0.95, 5.77, 40.35], [0.39, 4.09, 38.92], [-1.98, 5.54, 38.97], [1.69, 6.4, 38.97], [3.09, 4.72, 37.32], [0.74, 6.18, 37.26], [-1.03, 5.77, 37.26], [0.39, 4.09, 35.64], [-1.95, 5.55, 35.64], [1.66, 6.4, 35.64], [3.08, 4.7, 33.97], [0.75, 6.19, 34.04], [-1.03, 5.77, 34.04], [0.4, 4.08, 32.36], [-1.99, 5.52, 32.35], [1.7, 6.42, 32.39], [-2.26, 3.5, 30.42], [0.64, 6.28, 31.08], [-0.94, 5.86, 31.05], [-2.3, 3.46, 40.81], [-0.42, 9.95, 40.35], [-2.03, 9.55, 40.35], [-0.69, 7.86, 38.92], [-3.06, 9.32, 38.97], [-3.7, 5.15, 38.97], [-2.3, 3.46, 37.32], [-0.34, 9.95, 37.26], [-2.11, 9.54, 37.26], [-0.69, 7.86, 35.64], [-3.03, 9.32, 35.64], [-3.73, 5.14, 35.64], [-2.3, 3.46, 33.98], [-0.33, 9.98, 34.01], [-2.13, 9.55, 34.01], [-0.71, 7.88, 32.43], [-3.04, 9.32, 32.33], [-3.72, 5.13, 32.34], [-3.25, 7.22, 30.21], [-0.37, 9.94, 30.92], [-2.05, 9.57, 30.92]], "largest_force_eV_per_A": 0.063}, "notes_on_the_results": {"warnings": ["The joined cell has rearranged, moving an atom of Se in Se by 2.9 Å, and another search could end elsewhere.", "The crystals have begun to react or mix, and the values include that. These atoms have lost at least half of their shortest bonds to their own crystal, and are bonded to the other: 2 Se of Se (from Se to B)."]}, "run_times": ["structure search with the learned potential PET-MAD and D3 (156 atoms): 364 s on 16 vCPUs (AMD EPYC).", "r²SCAN+rVV10 potentials and edges of a bulk crystal in our DFT code (3 atoms): 14 s on 16 vCPUs (Intel Xeon).", "HSE06 band edges of a bulk crystal in our DFT code (3 atoms): 12 s on 16 vCPUs (AMD EPYC).", "r²SCAN+rVV10 relaxation of a slab in our DFT code, 3 runs (72 to 156 atoms): 70 to 1,233 s each on 16 vCPUs (AMD EPYC).", "r²SCAN+rVV10 single point of a slab in our DFT code (156 atoms): 291 s on 60 vCPUs (Intel Xeon).", "r²SCAN+rVV10 single point of a slab in our DFT code, 2 runs (72 to 84 atoms): 73 to 85 s each on 16 vCPUs (AMD EPYC)."]}